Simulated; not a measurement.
{"property": "segregation of a dopant, solute or vacancy to a planar fault", "host": "Si", "host_structure": "diamond-cubic", "fault": "intrinsic stacking fault on (1 1 1)", "guest": "Hf on a site of Si, neutral", "series": ["Guests on sites of Si at the intrinsic stacking fault on (1 1 1) in diamond-cubic Si"], "definition": "A segregation energy is that of the cell with the guest at a site, less that with it at the reference, 12.2 Å from the fault's middle. A negative one means that the fault binds the guest. The record is for this charge alone, which needn't be the stable one.", "method": "r²SCAN in VASP 6.6.1, with plane waves and PAW, in a fixed periodic cell of 192 sites, in which the faults lie 25 Å apart and the guest 13.3 Å from its images. The learned potential PET-MAD, which knows no charge, relaxed 24 starts, with the guest or its neighbours pushed off each site. r²SCAN relaxed every atom, from each ideal site and from a form off it, and from six pushes of the guest or a neighbour, shaken and without symmetry. It took the PAW files Si and Hf_sv_GW, and our own optimiser moved the atoms. Any Bader charges are critic2's, on VASP's grid, and any moments are within the PAW spheres. The plane waves had a cutoff of 390 eV, with Gaussian smearing of 0.01 eV, and energies are taken to zero width. The k-mesh was 2×2×1, shifted off Γ. Each final structure was run with and without spin, unless it had closed shells and a gap of over 0.4 eV, and the lower state kept. HSE06 and PBEsol repeated the main sites as single points on r²SCAN's structures, at 390 and 390 eV. The structures were scaled by 0.999 for PBEsol, which brings the pure host to that functional's own volume. HSE06 began from r²SCAN's spin, at the one k-point (¼, ¼, ¼) and with a coarser grid for the orbitals, and its energies add r²SCAN's change from those to its own mesh and grid. There is no spin–orbit coupling, and no vibration or temperature. Neighbours are listed out to 2.87 Å, or to 1.22 times the nearest one's distance if that is more. The clean fault's and the perfect crystal's values are from smaller cells, with their own meshes and cutoffs.", "known_errors": "No segregation energy has been checked against a measurement. Wider or longer cells moved ten guests' energies by 0.003 eV (3%) on average, and at most by 0.019. A search with about three times the starts, and harder shakes, changed one of 32 cases drawn at random by over 0.01 eV: an interstitial H, by 0.08. None of those guests had a lone pair. Any checks and tests that are quoted were made in another program, our DFT code, on like cells. On 33 cases in semiconductors, the two programs' segregation energies differed on average by 0.005 eV (2%) in r²SCAN and 0.004 (2%) in HSE06, and at most by 0.04 of 1.5 eV.", "doubts": ["Some of these results are doubtful; see the notes after them."], "segregation_energy_on_the_site_nearest_the_fault's_middle_eV": {"r2SCAN": -0.401, "HSE06": -0.321, "PBEsol": -0.696}, "agreement": "The methods agree on the sign. They span 0.375, or 79% of their mean size.", "lowest_site_near_the_fault": {"height_ang": -3.56, "segregation_energy_eV": {"r2SCAN": -0.423, "HSE06": -0.342, "PBEsol": -0.711}}, "sites": [{"height_ang": -0.4, "segregation_energy_eV": {"r2SCAN": -0.401, "HSE06": -0.321, "PBEsol": -0.696}, "r2SCAN": {"without_the_guest": {"stacking": "hexagonal", "neighbours_ang": "3 Si at 2.358, 1 Si at 2.372"}, "neighbours_ang": "3 Si at 2.540, 1 Si at 2.819, 1 Si at 2.982, 3 Si at 3.088", "move_off_the_site_ang": 1.03, "bader_charge_e": 1.4, "gap_on_a_mesh_that_misses_the_band_edges_eV": 0.97}}, {"height_ang": -2.77, "segregation_energy_eV": {"r2SCAN": -0.067, "HSE06": -0.066, "PBEsol": -0.07}, "r2SCAN": {"without_the_guest": {"stacking": "hexagonal", "neighbours_ang": "3 Si at 2.357, 1 Si at 2.372"}, "neighbours_ang": "1 Si at 2.567, 3 Si at 2.585", "move_off_the_site_ang": 0.02, "bader_charge_e": 1.5, "gap_on_a_mesh_that_misses_the_band_edges_eV": 1.03}}, {"height_ang": -3.56, "segregation_energy_eV": {"r2SCAN": -0.423, "HSE06": -0.342, "PBEsol": -0.711}, "r2SCAN": {"without_the_guest": {"stacking": "cubic", "neighbours_ang": "4 Si at 2.356"}, "neighbours_ang": "3 Si at 2.538, 1 Si at 2.849, 1 Si at 2.911", "move_off_the_site_ang": 1.0, "bader_charge_e": 1.4, "gap_on_a_mesh_that_misses_the_band_edges_eV": 1.01}}, {"height_ang": -5.91, "segregation_energy_eV": {"r2SCAN": 0.021}, "r2SCAN": {"without_the_guest": {"stacking": "cubic", "neighbours_ang": "4 Si at 2.355"}, "neighbours_ang": "4 Si at 2.582", "move_off_the_site_ang": 0.02, "bader_charge_e": 1.5, "gap_on_a_mesh_that_misses_the_band_edges_eV": 1.02}}, {"height_ang": -9.84, "segregation_energy_eV": {"r2SCAN": -0.002}, "r2SCAN": {"without_the_guest": {"stacking": "cubic", "neighbours_ang": "4 Si at 2.355"}, "neighbours_ang": "4 Si at 2.583", "move_off_the_site_ang": 0.01, "bader_charge_e": 1.5, "gap_on_a_mesh_that_misses_the_band_edges_eV": 0.98}}, {"height_ang": -12.19, "role": "the reference", "stands_at_eV": 0.0, "r2SCAN": {"without_the_guest": {"stacking": "cubic", "neighbours_ang": "4 Si at 2.355"}, "neighbours_ang": "4 Si at 2.583", "move_off_the_site_ang": 0.01, "bader_charge_e": 1.5, "gap_on_a_mesh_that_misses_the_band_edges_eV": 0.98}}], "change_in_the_fault's_energy_for_each_percent_of_those_sites_mJ_per_m2": {"about": "It's an estimate for dilute guests spread at random, with no segregation. One part sums the energies on the 8 atomic planes of Si nearest the fault, and is uncertain by about 0.5, from the reference alone. The other is from the fault's own stress, as each per cent changes the lattice by +0.242%, taken as alike along all axes.", "r2SCAN": -18.7, "its_parts": {"from_the_sites": -21.7, "from_the_lattice": 3.0}}, "relaxation_volume_at_the_reference_from_the_cell's_pressure_r2SCAN_ang3": 14.6, "clean_fault_r2SCAN": {"energy_mJ_per_m2": 55.2, "expansion_along_the_normal_ang": 0.042, "volume_for_each_site_ang3": 20.16}, "perfect_crystal_r2SCAN": {"space_group": "Fd-3m (227)", "unstrained_cell_to_which_the_indices_refer": {"a_ang": 5.44, "b_ang": 5.44, "c_ang": 5.44, "alpha": 90.0, "beta": 90.0, "gamma": 90.0}, "bulk_modulus_at_fixed_shape_and_sites_GPa": 98, "unstrained_gap_on_its_own_denser_mesh_eV": 0.78}, "structures_r2SCAN": {"about": "The atoms are those nearest the guest, in Å from it, with z along the fault's normal.", "cell_ang": [[11.54, -6.663, 0.0], [0.0, 13.325, 0.0], [0.0, 0.0, 25.168]], "at_a_height_of_-0.4_ang": ["Hf 0.000 0.000 0.000", "Si 2.185 1.261 -0.295", "Si -0.001 -2.522 -0.296", "Si -2.185 1.261 -0.295", "Si 0.000 0.000 2.819", "Si -0.001 -0.001 -2.982", "Si -0.001 -2.297 2.064", "Si -1.989 1.148 2.064", "Si 1.989 1.149 2.065", "Si 1.956 3.435 -1.060", "Si 3.952 -0.023 -1.061", "Si -1.998 -3.413 -1.060", "Si 1.995 -3.414 -1.061", "Si -3.954 -0.023 -1.061", "Si -1.959 3.435 -1.061"], "at_the_reference": ["Hf 0.000 0.000 0.000", "Si 2.104 1.213 -0.880", "Si 0.001 -2.428 -0.879", "Si -2.103 1.214 -0.880", "Si 0.001 -0.001 2.584", "Si 1.947 3.374 -0.010", "Si -3.896 -0.004 -0.010", "Si -1.946 3.375 -0.010", "Si 3.897 -0.003 -0.010", "Si -1.949 -3.374 -0.010", "Si -1.954 -1.129 3.179", "Si 1.952 -3.375 -0.010", "Si 0.001 2.257 3.178", "Si 1.957 -1.130 3.178", "Si -1.948 1.125 -3.208", "Si 1.950 1.124 -3.208", "Si 0.001 -2.252 -3.207"]}, "notes_on_the_results": {"doubts": ["The lowest form found isn't the same at every site, so a lower one may have been missed at some.", "Every method takes the structures that r²SCAN prefers. At one or more sites, PBEsol probably prefers another form, so from its own lowest structures its energies would differ."]}, "run_times": ["r²SCAN relaxation of the perfect crystal, in VASP (2 atoms): 40 s on 16 vCPUs (AMD EPYC).", "r²SCAN relaxation of a fault, with single points of it and of the perfect crystal, in VASP (16 atoms): 158 s on 32 vCPUs (AMD EPYC).", "a search of a guest's sites and forms on the learned potential PET-MAD (192 atoms): 237 s on 16 vCPUs (AMD EPYC).", "r²SCAN runs of the wide cell without a guest, in VASP, 2 runs (192 atoms): 509 to 1,831 s each on 32 vCPUs (AMD EPYC).", "r²SCAN relaxation and single point of a guest at one site, in VASP, 48 runs (192 atoms): 1,495 to 6,986 s each on 32 vCPUs (AMD EPYC, Intel Xeon).", "HSE06 single points on r²SCAN's structures, in VASP, 4 runs (192 atoms): 1,637 to 2,461 s each on 32 vCPUs (AMD EPYC, Intel Xeon).", "PBEsol search for the perfect crystal's volume, in VASP (2 atoms): 10 s on 16 vCPUs (Intel Xeon).", "PBEsol single points on r²SCAN's structures, in VASP, 4 runs (192 atoms): 355 to 757 s each on 32 vCPUs (AMD EPYC)."]}